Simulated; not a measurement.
{"series": "Selective deposition: each precursor on a layer of SiMe₂(nOct)(NMe₂) [(dimethylamino)dimethyl(octyl)silane] on bare Ru(0001)", "what_changes": "the precursor", "about": "These values are gathered from the members' own records, and the series may have further members that aren't given here. A pair of members is compared in the methods that have both. The methods disagree on it if two put it in opposite orders, each by more than any stated margin, and it's otherwise too close to tell if one is within that margin. Signs are counted likewise. A percentage is null where the mean size is within the margin. Agreement between methods doesn't show that they're right.", "quantities": [{"quantity": "the whole precursor's adsorption energy on the layer with one molecule missing, in eV", "methods_and_checks": ["Plane-wave PAW DFT on slabs in the DFT code. Learned potentials proposed the structures, r²SCAN+rVV10 converged them, and any other method is a single point on those. Energies have no zero-point terms. Each member has the fastest of its searched reactions, by transition-state theory at 250 °C and 10 Pa, so the sort can change along the series. A product can fall back until its by-product leaves, or until a further step uses it up, which is assumed to take a second. An H atom that splits off an arriving molecule on a metal is assumed not to return. The layer is one packing in a small periodic cell, on an ideal slab, and a missing molecule repeats in every cell. A real layer has a range of gaps, and boundaries and dirt, and can spread aside to make room. A co-reactant can also change it, as by hydrolysing a silane's remaining ligands. So these numbers don't say whether a real film grows. No barrier in a layer has been checked against a measurement. Forty cases on layers were searched again, from another seed and with twice the effort. In r²SCAN+rVV10, 76 bound states moved by 0.06 eV on average (5% of the binding), and three were lower by 0.2 to 0.9 eV. 126 reactions' tops moved by 0.15 eV (13% of their mean distance from the gas's level): 12 were lower by 0.2 to 1.3 eV, and 14 higher by 0.2 to 1.0. So the fastest rate at 250 °C moved over a hundredfold on 17 of 75 faces. Both searches share their potentials and their rules for sites, and can miss the same path. These are calculated steps on ideal slabs, and no forecast of whether or where a film grows, even where the methods agree. A rule that we built on such steps called 22 of 50 published cases of selective deposition rightly (44%), where always saying “no selectivity” gets 25."], "members": [{"member": "Hf(NMe₂)₄ [tetrakis(dimethylamido)hafnium]", "r²SCAN+rVV10": -1.23, "rev-vdW-DF2": -1.04, "optB88-vdW": -1.28}, {"member": "HfCl₄ [hafnium tetrachloride]", "note": "It binds more strongly beyond a barrier to its entry.", "r²SCAN+rVV10": -0.5, "rev-vdW-DF2": -0.41, "optB88-vdW": -0.61}, {"member": "HfCp(NMe₂)₃ [(cyclopentadienyl)tris(dimethylamido)hafnium]", "r²SCAN+rVV10": -1.33, "rev-vdW-DF2": -1.12, "optB88-vdW": -1.37}, {"member": "Ru(EtCp)₂ [bis(ethylcyclopentadienyl)ruthenium]", "r²SCAN+rVV10": -1.25, "rev-vdW-DF2": -1.05, "optB88-vdW": -1.28}, {"member": "Ru(tmm)(CO)₃ [tricarbonyl(trimethylenemethane)ruthenium]", "note": "It binds more strongly beyond a barrier to its entry.", "r²SCAN+rVV10": -0.5, "rev-vdW-DF2": -0.35, "optB88-vdW": -0.57}, {"member": "RuO₄ [ruthenium tetroxide]", "r²SCAN+rVV10": -4.35, "rev-vdW-DF2": -3.64, "optB88-vdW": -3.7}], "agreement": {"margin": 0.1, "all methods": {"on_each_member's_sign": {"agree": 6, "disagree": 0}, "on_each_pair's_order": {"agree": 11, "disagree": 0, "too_close_to_tell": 4}}, "rev-vdW-DF2 against r²SCAN+rVV10": {"on_each_member's_sign": {"agree": 6, "disagree": 0}, "on_each_pair's_order": {"agree": 11, "disagree": 0, "too_close_to_tell": 4}, "mean_difference": 0.258, "mean_absolute_difference_as_percent_of_the_mean_size": 16.9, "mean_absolute_difference_in_changes_between_members_as_percent_of_their_mean_size": 15.1}, "optB88-vdW against r²SCAN+rVV10": {"on_each_member's_sign": {"agree": 6, "disagree": 0}, "on_each_pair's_order": {"agree": 11, "disagree": 0, "too_close_to_tell": 4}, "mean_difference": 0.0583, "mean_absolute_difference_as_percent_of_the_mean_size": 10.4, "mean_absolute_difference_in_changes_between_members_as_percent_of_their_mean_size": 18.1}}}, {"quantity": "the energy of the fastest reaction's top on the layer with one molecule missing, from the reactants, in eV", "methods_and_checks": ["Plane-wave PAW DFT on slabs in the DFT code. Learned potentials proposed the structures, r²SCAN+rVV10 converged them, and any other method is a single point on those. Energies have no zero-point terms. Each member has the fastest of its searched reactions, by transition-state theory at 250 °C and 10 Pa, so the sort can change along the series. A product can fall back until its by-product leaves, or until a further step uses it up, which is assumed to take a second. An H atom that splits off an arriving molecule on a metal is assumed not to return. The layer is one packing in a small periodic cell, on an ideal slab, and a missing molecule repeats in every cell. A real layer has a range of gaps, and boundaries and dirt, and can spread aside to make room. A co-reactant can also change it, as by hydrolysing a silane's remaining ligands. So these numbers don't say whether a real film grows. No barrier in a layer has been checked against a measurement. Forty cases on layers were searched again, from another seed and with twice the effort. In r²SCAN+rVV10, 76 bound states moved by 0.06 eV on average (5% of the binding), and three were lower by 0.2 to 0.9 eV. 126 reactions' tops moved by 0.15 eV (13% of their mean distance from the gas's level): 12 were lower by 0.2 to 1.3 eV, and 14 higher by 0.2 to 1.0. So the fastest rate at 250 °C moved over a hundredfold on 17 of 75 faces. Both searches share their potentials and their rules for sites, and can miss the same path. These are calculated steps on ideal slabs, and no forecast of whether or where a film grows, even where the methods agree. A rule that we built on such steps called 22 of 50 published cases of selective deposition rightly (44%), where always saying “no selectivity” gets 25."], "members": [{"member": "Hf(NMe₂)₄ [tetrakis(dimethylamido)hafnium]", "note": "Hf(NMe₂)₄ → C₈H₂₃HfN₄* + H*, by C–H scission. Somewhere on its path inhibitors have moved across the face, with no barrier calculated for that.", "r²SCAN+rVV10": -0.52, "rev-vdW-DF2": -0.31, "optB88-vdW": -0.47}, {"member": "HfCl₄ [hafnium tetrachloride]", "note": "HfCl₄ → HfCl₄*, between the inhibitors. Its top is a constrained structure, and no saddle. Somewhere on its path inhibitors have moved across the face, with no barrier calculated for that.", "r²SCAN+rVV10": -0.72, "rev-vdW-DF2": -0.57, "optB88-vdW": -0.7}, {"member": "HfCp(NMe₂)₃ [(cyclopentadienyl)tris(dimethylamido)hafnium]", "note": "HfCp(NMe₂)₃ → C₁₁H₂₂HfN₃* + H*, by C–H scission.", "r²SCAN+rVV10": -0.33, "rev-vdW-DF2": -0.11, "optB88-vdW": -0.28}, {"member": "Ru(EtCp)₂ [bis(ethylcyclopentadienyl)ruthenium]", "note": "Ru(EtCp)₂ → C₁₄H₁₇Ru* + H*, by C–H scission.", "r²SCAN+rVV10": -0.29, "rev-vdW-DF2": -0.02, "optB88-vdW": -0.09}, {"member": "Ru(tmm)(CO)₃ [tricarbonyl(trimethylenemethane)ruthenium]", "note": "Ru(tmm)(CO)₃ → Ru(tmm)(CO)₃*, between the inhibitors. Its top is a constrained structure, and no saddle.", "r²SCAN+rVV10": -0.41, "rev-vdW-DF2": -0.1, "optB88-vdW": -0.02}, {"member": "RuO₄ [ruthenium tetroxide]", "note": "RuO₄ → its products* (Ru–O parted). It's taken to have no barrier, which DFT didn't test."}], "agreement": {"margin": 0.1, "all methods": {"on_each_member's_sign": {"agree": 3, "disagree": 0, "too_close_to_tell": 2}, "on_each_pair's_order": {"agree": 7, "disagree": 0, "too_close_to_tell": 3}}, "rev-vdW-DF2 against r²SCAN+rVV10": {"on_each_member's_sign": {"agree": 3, "disagree": 0, "too_close_to_tell": 2}, "on_each_pair's_order": {"agree": 7, "disagree": 0, "too_close_to_tell": 3}, "mean_difference": 0.232, "mean_absolute_difference_as_percent_of_the_mean_size": 51.1, "mean_absolute_difference_in_changes_between_members_as_percent_of_their_mean_size": 36.2}, "optB88-vdW against r²SCAN+rVV10": {"on_each_member's_sign": {"agree": 3, "disagree": 0, "too_close_to_tell": 2}, "on_each_pair's_order": {"agree": 7, "disagree": 0, "too_close_to_tell": 3}, "mean_difference": 0.142, "mean_absolute_difference_as_percent_of_the_mean_size": 31.3, "mean_absolute_difference_in_changes_between_members_as_percent_of_their_mean_size": 84.8}}}, {"quantity": "the whole precursor's adsorption energy on the full layer, in eV", "methods_and_checks": ["Plane-wave PAW DFT on slabs in the DFT code. Learned potentials proposed the structures, r²SCAN+rVV10 converged them, and any other method is a single point on those. Energies have no zero-point terms. Each member has the fastest of its searched reactions, by transition-state theory at 250 °C and 10 Pa, so the sort can change along the series. A product can fall back until its by-product leaves, or until a further step uses it up, which is assumed to take a second. An H atom that splits off an arriving molecule on a metal is assumed not to return. The layer is one packing in a small periodic cell, on an ideal slab, and a missing molecule repeats in every cell. A real layer has a range of gaps, and boundaries and dirt, and can spread aside to make room. A co-reactant can also change it, as by hydrolysing a silane's remaining ligands. So these numbers don't say whether a real film grows. No barrier in a layer has been checked against a measurement. Forty cases on layers were searched again, from another seed and with twice the effort. In r²SCAN+rVV10, 76 bound states moved by 0.06 eV on average (5% of the binding), and three were lower by 0.2 to 0.9 eV. 126 reactions' tops moved by 0.15 eV (13% of their mean distance from the gas's level): 12 were lower by 0.2 to 1.3 eV, and 14 higher by 0.2 to 1.0. So the fastest rate at 250 °C moved over a hundredfold on 17 of 75 faces. Both searches share their potentials and their rules for sites, and can miss the same path. These are calculated steps on ideal slabs, and no forecast of whether or where a film grows, even where the methods agree. A rule that we built on such steps called 22 of 50 published cases of selective deposition rightly (44%), where always saying “no selectivity” gets 25."], "members": [{"member": "HfCl₄ [hafnium tetrachloride]", "note": "It binds more strongly beyond a barrier to its entry.", "r²SCAN+rVV10": -0.37, "rev-vdW-DF2": -0.31, "optB88-vdW": -0.63}, {"member": "Ru(EtCp)₂ [bis(ethylcyclopentadienyl)ruthenium]", "r²SCAN+rVV10": -0.81, "rev-vdW-DF2": -0.74, "optB88-vdW": -1.06}, {"member": "Ru(tmm)(CO)₃ [tricarbonyl(trimethylenemethane)ruthenium]", "note": "It binds more strongly beyond a barrier to its entry.", "r²SCAN+rVV10": -1.01, "rev-vdW-DF2": -0.83, "optB88-vdW": -1.17}, {"member": "RuO₄ [ruthenium tetroxide]", "note": "It's held by a transfer of charge, with no bond, and so this depends on its coverage.", "r²SCAN+rVV10": -1.19, "rev-vdW-DF2": -0.91, "optB88-vdW": -1.36}], "agreement": {"margin": 0.1, "all methods": {"on_each_member's_sign": {"agree": 4, "disagree": 0}, "on_each_pair's_order": {"agree": 4, "disagree": 0, "too_close_to_tell": 2}}, "rev-vdW-DF2 against r²SCAN+rVV10": {"on_each_member's_sign": {"agree": 4, "disagree": 0}, "on_each_pair's_order": {"agree": 4, "disagree": 0, "too_close_to_tell": 2}, "mean_difference": 0.148, "mean_absolute_difference_as_percent_of_the_mean_size": 17.5, "mean_absolute_difference_in_changes_between_members_as_percent_of_their_mean_size": 28.9}, "optB88-vdW against r²SCAN+rVV10": {"on_each_member's_sign": {"agree": 4, "disagree": 0}, "on_each_pair's_order": {"agree": 6, "disagree": 0}, "mean_difference": -0.21, "mean_absolute_difference_as_percent_of_the_mean_size": 24.9, "mean_absolute_difference_in_changes_between_members_as_percent_of_their_mean_size": 14.3}}}, {"quantity": "the energy of the fastest reaction's top on the full layer, from the reactants, in eV", "methods_and_checks": ["Plane-wave PAW DFT on slabs in the DFT code. Learned potentials proposed the structures, r²SCAN+rVV10 converged them, and any other method is a single point on those. Energies have no zero-point terms. Each member has the fastest of its searched reactions, by transition-state theory at 250 °C and 10 Pa, so the sort can change along the series. A product can fall back until its by-product leaves, or until a further step uses it up, which is assumed to take a second. An H atom that splits off an arriving molecule on a metal is assumed not to return. The layer is one packing in a small periodic cell, on an ideal slab, and a missing molecule repeats in every cell. A real layer has a range of gaps, and boundaries and dirt, and can spread aside to make room. A co-reactant can also change it, as by hydrolysing a silane's remaining ligands. So these numbers don't say whether a real film grows. No barrier in a layer has been checked against a measurement. Forty cases on layers were searched again, from another seed and with twice the effort. In r²SCAN+rVV10, 76 bound states moved by 0.06 eV on average (5% of the binding), and three were lower by 0.2 to 0.9 eV. 126 reactions' tops moved by 0.15 eV (13% of their mean distance from the gas's level): 12 were lower by 0.2 to 1.3 eV, and 14 higher by 0.2 to 1.0. So the fastest rate at 250 °C moved over a hundredfold on 17 of 75 faces. Both searches share their potentials and their rules for sites, and can miss the same path. These are calculated steps on ideal slabs, and no forecast of whether or where a film grows, even where the methods agree. A rule that we built on such steps called 22 of 50 published cases of selective deposition rightly (44%), where always saying “no selectivity” gets 25."], "members": [{"member": "HfCl₄ [hafnium tetrachloride]", "note": "HfCl₄ → HfCl₄*, between the inhibitors. Its top is a constrained structure, and no saddle. Somewhere on its path inhibitors have moved across the face, with no barrier calculated for that.", "r²SCAN+rVV10": -0.53, "rev-vdW-DF2": -0.5, "optB88-vdW": -1.0}, {"member": "Ru(EtCp)₂ [bis(ethylcyclopentadienyl)ruthenium]", "note": "Ru(EtCp)₂ → C₁₄H₁₇Ru* + H*, by C–H scission.", "r²SCAN+rVV10": 0.17, "rev-vdW-DF2": 0.5, "optB88-vdW": 0.1}, {"member": "Ru(tmm)(CO)₃ [tricarbonyl(trimethylenemethane)ruthenium]", "note": "Ru(tmm)(CO)₃ → Ru(tmm)(CO)₃*, between the inhibitors. Its top is a constrained structure, and no saddle.", "r²SCAN+rVV10": -0.33, "rev-vdW-DF2": -0.16, "optB88-vdW": -0.62}, {"member": "RuO₄ [ruthenium tetroxide]", "note": "RuO₄ → RuO₃* + O*.", "r²SCAN+rVV10": -5.38, "rev-vdW-DF2": -4.64, "optB88-vdW": -4.84}], "agreement": {"margin": 0.1, "all methods": {"on_each_member's_sign": {"agree": 3, "disagree": 0, "too_close_to_tell": 1}, "on_each_pair's_order": {"agree": 6, "disagree": 0}}, "rev-vdW-DF2 against r²SCAN+rVV10": {"on_each_member's_sign": {"agree": 4, "disagree": 0}, "on_each_pair's_order": {"agree": 6, "disagree": 0}, "mean_difference": 0.318, "mean_absolute_difference_as_percent_of_the_mean_size": 19.8, "mean_absolute_difference_in_changes_between_members_as_percent_of_their_mean_size": 13.6}, "optB88-vdW against r²SCAN+rVV10": {"on_each_member's_sign": {"agree": 3, "disagree": 0, "too_close_to_tell": 1}, "on_each_pair's_order": {"agree": 6, "disagree": 0}, "mean_difference": -0.0725, "mean_absolute_difference_as_percent_of_the_mean_size": 21.4, "mean_absolute_difference_in_changes_between_members_as_percent_of_their_mean_size": 19.3}}}]}